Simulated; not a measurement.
{"reaction": "Co(tmeda)Cl2 + SiCl2 → Co(SiCl3)(tmeda)Cl", "what": "Insertion in the gas: SiCl2 inserts into the Co–Cl bond.", "abbreviations": {"tmeda": "tetramethylethylenediamine, C6H16N2"}, "about": "One reaction of two uncharged molecules in the gas. The first is a precursor for atomic layer or chemical vapour deposition, a fragment of one or the product of its earlier exchanges, and the other a co-reactant, etchant, by-product or radical that it may meet. Such reactions run where doses overlap, and are only analogues of those on a surface. The reaction was listed by rule, so the same pair may react faster in another way, and its molecules may never have been made. Each is taken as a monomer, though some, such as BH3 and many of Al's, dimerise. Formulas show which atoms are joined, and no multiple bonds.", "method": {"program": "PySCF 2.15.1, in Gaussian basis sets with density fitting. Elements beyond Kr have scalar-relativistic core potentials, and lighter ones no relativity.", "search": "The learned potential OrbMol-v2 searched each molecule's shapes, conformers and spins. It sought the path from random guesses with the bonds half made, and by drawing the free molecules together, and followed each saddle down on both sides. Isomers of one complex are taken to interconvert freely.", "structures": "The lowest few forms of each molecule and the lowest path's saddles were relaxed in ωB97X-D3(BJ), in def2-TZVP with def2-SVP on C and H. So were that path's intermediates, and the reactants' complex and the deepest one where the potential binds them by over 34 kJ/mol, in one whole spin. That functional also gave the harmonic vibrations (by finite differences), the dipoles, the Mayer bond orders and the Hirshfeld charges, whose free atoms are spherical, spin-restricted Hartree–Fock ones.", "energies": "Single points on those structures in def2-TZVPD, with no counterpoise correction. ωB97M-V is the main method, and each molecule has the spin that is lowest in it. Open shells are unrestricted, and so is a singlet saddle, pair's complex or molecule with a partly filled d shell, where ωB97X-D3(BJ) finds that lower. Those states were tested for stability only in that functional, from which the others start. The d⁰ molecules of Cr, Ru and Os were tested too, unless a doubt says otherwise, but are taken as open shells only where all four functionals prefer that by 8 kJ/mol or more, since exact exchange favours it. Other singlet molecules are restricted and untested. r²SCAN has no exact exchange, and usually puts barriers too low. Spin–orbit coupling is left out, but for the levels of free O, OH and halogen atoms, which are from separate first-order PBE0 runs in our DFT code.", "thermal_terms": "Ideal gases at 1 bar, of rigid rotors with unscaled harmonic vibrations, each in one conformer. The entropy of modes under about 100 cm⁻¹ is damped by Grimme's formula. All the methods share these terms.", "rates": "Transition-state theory from the free reactants over each saddle, with Eckart's tunnelling. That is in series with their meeting, as hard spheres 5 Å across, and with the products' parting, by detailed balance with such a meeting (or for a single product, with its falling apart at kT/h). They're forward rates, in the limit of high pressure, with any complex in a steady state. An error of 10 kJ/mol changes one eightfold at 300 °C. The shared entropies' error can be tenfold too, and isn't in the spread."}, "known_errors": ["Against measurements on small molecules, ωB97M-V missed three of our five marks. Its reaction enthalpies are off by 7 kJ/mol on average (8%) in 27 cases with no transition metal, which passed, and by 20 (24%) in 14 with one, which missed. Its 16 rates of abstraction are off threefold on average, which passed. Its 12 other rates are off twentyfold, and their changes between like cases by 106%, which missed. The worst are its only two of transition metals: Ti(NMe2)4 with NH3 is ten million times too slow, for no known reason, and Fe(CO)4 with H2, which changes spin, 20,000 times too fast. Its 20 activation energies are off by 7 kJ/mol (42%), which missed. In that order CCSD(T), which lacks that Ti case, is off by 6%, 16%, elevenfold, eightfold and 21%. Four more cases have no calculated rate. Nearly all the rates are of silanes and germanes, and none is of Mo, W, Ru, Rh or Ir, nor of an exchange between centres, a silylation, an addition to an oxo or a transfer of O.", "In 47 random cases with a rate, most of them small, a separate search from other random starts gave one over ten times higher in 1 (2%), by 300,000 times, and over ten times lower in 2.", "DFT refines only the potential's lowest saddle for a stage, unless that fails. "], "molecules": {"Co(tmeda)Cl2": {"spin": "quartet", "reacting_bonds": ["Co–Cl 2.21 Å, order 0.85"], "charges_e": ["Co +0.26"], "dipole_D": 8.75, "symmetry_number": 2}, "SiCl2": {"spin": "singlet", "dipole_D": 0.89, "symmetry_number": 2}, "Co(SiCl3)(tmeda)Cl": {"spin": "quartet", "reacting_bonds": ["Co–Si 2.38 Å, order 0.87", "Si–Cl 2.07 Å, order 1.13"], "charges_e": ["Co +0.19", "Si +0.16"], "dipole_D": 10.0, "symmetry_number": 1}}, "the_parted_bond_in_the_product": "Co–Cl 3.79 Å, order 0.03", "reaction_enthalpy_at_298_K_kJ_mol": {"ωB97M-V": -125.5, "PW6B95-D3(BJ)": -131.3, "PBE0-D3(BJ)": -147.4, "r²SCAN-D4": -154.3, "range": "28.8 kJ/mol, 21% of their mean size", "signs": "agree"}, "of_which_zero_point_kJ_mol": 6.0, "reaction_entropy_at_298_K_J_mol_K": -176.7, "ωB97M-V_reaction_free_energy_at_1_bar_kJ_mol": {"100 °C": -58.6, "200 °C": -39.7, "300 °C": -20.8, "400 °C": -1.9}, "paths": [{"whole_spin": "quartet", "tries": 80, "path": "The lowest found. A lower one may exist.", "stages": [{"no_barrier": "On the potential the free reactants can fall together into the product with no barrier. ωB97X-D3(BJ) single points at 22 places on that approach, from +5 to -163 kJ/mol over those molecules in their lowest spins, show none over 4 kJ/mol, though one between two of them wouldn't show, and that functional and basis tend to bind more than ωB97M-V does."}], "lowest_complexes_found": [{"what": "the reactants' complex", "enthalpy_over_the_free_reactants_at_298_K_kJ_mol": {"ωB97M-V": -79.5, "PW6B95-D3(BJ)": -89.8, "PBE0-D3(BJ)": -79.9, "r²SCAN-D4": -73.5, "range": "16.3 kJ/mol, 20% of their mean size", "signs": "agree"}, "entropy_at_298_K_J_mol_K": -187.4, "parting": ["Co–Cl 2.55 Å, order 0.32"], "forming": ["Co–Si 3.08 Å, order 0.04", "Si–Cl 2.21 Å, order 0.88"], "other_bonds_between_the_two": ["Co–Cl 2.72 Å, order 0.25", "Co–Cl 2.53 Å, order 0.33"], "charge_on_the_first_reactants_atoms_e": 0.13, "spin_on_them": 2.92}]}], "rates": {"no_saddle": "The methods enter only by the reaction's free energy, so their agreement says nothing of the rate's error.", "°C": [100, 200, 300, 400], "log10_rate_constant_cm3_per_molecule_and_s": {"hard spheres": [-9.6, -9.5, -9.5, -9.5]}, "ωB97M-V_log10_chance_per_collision": [0.0, 0.0, 0.0, 0.0], "ωB97M-V_limited_at_300_°C_by": "the reactants' meeting, so this is only a ceiling, and the need to line up can make the real rate far lower"}, "doubts": ["A single product has to lose its energy in collisions, so at a reactor's low pressure the rate can be far lower, or the product may fall apart in another way."], "run_times": ["search over shapes, conformers and spins, with the learned potential OrbMol-v2, 2 runs (27 to 30 atoms): 89 to 195 s each on 16 vCPUs (AMD EPYC).", "ωB97X-D3(BJ) relaxations and vibrations, and single points in four functionals, in PySCF (27 atoms): 9,839 s on 16 vCPUs (AMD EPYC).", "search over shapes, conformers and spins, with the learned potential OrbMol-v2 (3 atoms): 10 s on 4 vCPUs (AMD EPYC).", "ωB97X-D3(BJ) relaxations and vibrations, and single points in four functionals, in PySCF (3 atoms): 74 s on 4 vCPUs (AMD EPYC).", "ωB97X-D3(BJ) relaxations and vibrations, and single points in four functionals, in PySCF (30 atoms): 11,821 s on 32 vCPUs (Intel Xeon).", "search for a reaction's path, with the learned potential OrbMol-v2 (30 atoms): 1,210 s on 16 vCPUs (AMD EPYC).", "ωB97X-D3(BJ) single points along a path, in PySCF (30 atoms): 13,453 s on 32 vCPUs (Intel Xeon).", "ωB97X-D3(BJ) relaxation of a complex, its vibrations, and single points in four functionals, in PySCF (30 atoms): 12,689 s on 32 vCPUs (AMD EPYC)."]}